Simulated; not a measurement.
{"series": "Reactions of RhH(PF3)4 in the gas: abstraction at Rh–H", "what_changes": "the other molecule", "about": "These values are gathered from the members' own records, and the series may have further members that aren't given here. A pair of members is compared in the methods that have both. The methods disagree on it if two put it in opposite orders, each by more than any stated margin, and it's otherwise too close to tell if one is within that margin. Signs are counted likewise. A percentage is null where the mean size is within the margin. Agreement between methods doesn't show that they're right.", "quantities": [{"quantity": "the reaction's enthalpy at 298 K, in kJ/mol", "methods_and_checks": ["Single points in def2-TZVPD in PySCF, on ωB97X-D3(BJ) structures (or in a few cases ωB97X-V's) that the learned potential OrbMol-v2 proposed, with harmonic thermal terms. Each is one reaction of free molecules in the gas, which was listed by rule, and the pair may react faster in another way. Against measurements on small molecules, ωB97M-V missed three of our five marks. Its reaction enthalpies are off by 7 kJ/mol on average (8%) in 27 cases with no transition metal, which passed, and by 20 (24%) in 14 with one, which missed. Its 16 rates of abstraction are off threefold on average, which passed. Its 12 other rates are off twentyfold, and their changes between like cases by 106%, which missed. The worst are its only two of transition metals: Ti(NMe2)4 with NH3 is ten million times too slow, for no known reason, and Fe(CO)4 with H2, which changes spin, 20,000 times too fast. Its 20 activation energies are off by 7 kJ/mol (42%), which missed. In that order CCSD(T), which lacks that Ti case, is off by 6%, 16%, elevenfold, eightfold and 21%. Four more cases have no calculated rate. Nearly all the rates are of silanes and germanes, and none is of Mo, W, Ru, Rh or Ir, nor of an exchange between centres, a silylation, an addition to an oxo or a transfer of O."], "members": [{"member": "RhH(PF3)4 + CH3 → Rh(PF3)4 + CH4", "ωB97M-V": -120.2, "PW6B95-D3(BJ)": -130.2, "PBE0-D3(BJ)": -117.5, "r²SCAN-D4": -105.6}, {"member": "RhH(PF3)4 + Cl → Rh(PF3)4 + HCl", "note": "Its own record has doubts.", "ωB97M-V": -112.7, "PW6B95-D3(BJ)": -119.7, "PBE0-D3(BJ)": -114.1, "r²SCAN-D4": -113.8}, {"member": "RhH(PF3)4 + H → Rh(PF3)4 + H2", "ωB97M-V": -112.6, "PW6B95-D3(BJ)": -121.9, "PBE0-D3(BJ)": -106.4, "r²SCAN-D4": -114.4}, {"member": "RhH(PF3)4 + NH2 → Rh(PF3)4 + NH3", "ωB97M-V": -128.6, "PW6B95-D3(BJ)": -135.2, "PBE0-D3(BJ)": -126.0, "r²SCAN-D4": -115.8}, {"member": "RhH(PF3)4 + O → Rh(PF3)4 + OH (O as a triplet)", "ωB97M-V": -111.2, "PW6B95-D3(BJ)": -116.9, "PBE0-D3(BJ)": -114.0, "r²SCAN-D4": -120.6}, {"member": "RhH(PF3)4 + OH → Rh(PF3)4 + H2O", "ωB97M-V": -171.1, "PW6B95-D3(BJ)": -177.3, "PBE0-D3(BJ)": -169.3, "r²SCAN-D4": -164.1}], "agreement": {"margin": 4.0, "all methods": {"on_each_member's_sign": {"agree": 6, "disagree": 0}, "on_each_pair's_order": {"agree": 6, "disagree": 5, "too_close_to_tell": 4}}, "PW6B95-D3(BJ) against ωB97M-V": {"on_each_member's_sign": {"agree": 6, "disagree": 0}, "on_each_pair's_order": {"agree": 12, "disagree": 0, "too_close_to_tell": 3}, "mean_difference": -7.47, "mean_absolute_difference_as_percent_of_the_mean_size": 5.9, "mean_absolute_difference_in_changes_between_members_as_percent_of_their_mean_size": 8.8}, "PBE0-D3(BJ) against ωB97M-V": {"on_each_member's_sign": {"agree": 6, "disagree": 0}, "on_each_pair's_order": {"agree": 10, "disagree": 0, "too_close_to_tell": 5}, "mean_difference": 1.52, "mean_absolute_difference_as_percent_of_the_mean_size": 2.3, "mean_absolute_difference_in_changes_between_members_as_percent_of_their_mean_size": 16.4}, "r²SCAN-D4 against ωB97M-V": {"on_each_member's_sign": {"agree": 6, "disagree": 0}, "on_each_pair's_order": {"agree": 6, "disagree": 4, "too_close_to_tell": 5}, "mean_difference": 3.68, "mean_absolute_difference_as_percent_of_the_mean_size": 6.2, "mean_absolute_difference_in_changes_between_members_as_percent_of_their_mean_size": 48.4}}}, {"quantity": "the enthalpy of the fastest path's highest saddle over the free reactants at 298 K, in kJ/mol", "methods_and_checks": ["Single points in def2-TZVPD in PySCF, on ωB97X-D3(BJ) structures (or in a few cases ωB97X-V's) that the learned potential OrbMol-v2 proposed, with harmonic thermal terms. Each is one reaction of free molecules in the gas, which was listed by rule, and the pair may react faster in another way. Against measurements on small molecules, ωB97M-V missed three of our five marks. Its reaction enthalpies are off by 7 kJ/mol on average (8%) in 27 cases with no transition metal, which passed, and by 20 (24%) in 14 with one, which missed. Its 16 rates of abstraction are off threefold on average, which passed. Its 12 other rates are off twentyfold, and their changes between like cases by 106%, which missed. The worst are its only two of transition metals: Ti(NMe2)4 with NH3 is ten million times too slow, for no known reason, and Fe(CO)4 with H2, which changes spin, 20,000 times too fast. Its 20 activation energies are off by 7 kJ/mol (42%), which missed. In that order CCSD(T), which lacks that Ti case, is off by 6%, 16%, elevenfold, eightfold and 21%. Four more cases have no calculated rate. Nearly all the rates are of silanes and germanes, and none is of Mo, W, Ru, Rh or Ir, nor of an exchange between centres, a silylation, an addition to an oxo or a transfer of O."], "members": [{"member": "RhH(PF3)4 + Cl → Rh(PF3)4 + HCl", "note": "Its own record has doubts.", "ωB97M-V": -57.1, "PW6B95-D3(BJ)": -71.1, "PBE0-D3(BJ)": -72.0, "r²SCAN-D4": -83.8}, {"member": "RhH(PF3)4 + H → Rh(PF3)4 + H2", "ωB97M-V": 2.7, "PW6B95-D3(BJ)": -3.4, "PBE0-D3(BJ)": -6.1, "r²SCAN-D4": -14.7}], "agreement": {"margin": 4.0, "all methods": {"on_each_member's_sign": {"agree": 1, "disagree": 0, "too_close_to_tell": 1}, "on_each_pair's_order": {"agree": 1, "disagree": 0}}, "PW6B95-D3(BJ) against ωB97M-V": {"on_each_member's_sign": {"agree": 1, "disagree": 0, "too_close_to_tell": 1}, "on_each_pair's_order": {"agree": 1, "disagree": 0}, "mean_difference": -10.0, "mean_absolute_difference_as_percent_of_the_mean_size": 33.6, "mean_absolute_difference_in_changes_between_members_as_percent_of_their_mean_size": 13.2}, "PBE0-D3(BJ) against ωB97M-V": {"on_each_member's_sign": {"agree": 1, "disagree": 0, "too_close_to_tell": 1}, "on_each_pair's_order": {"agree": 1, "disagree": 0}, "mean_difference": -11.8, "mean_absolute_difference_as_percent_of_the_mean_size": 39.6, "mean_absolute_difference_in_changes_between_members_as_percent_of_their_mean_size": 10.2}, "r²SCAN-D4 against ωB97M-V": {"on_each_member's_sign": {"agree": 1, "disagree": 0, "too_close_to_tell": 1}, "on_each_pair's_order": {"agree": 1, "disagree": 0}, "mean_difference": -22.0, "mean_absolute_difference_as_percent_of_the_mean_size": 73.7, "mean_absolute_difference_in_changes_between_members_as_percent_of_their_mean_size": 15.6}}}]}